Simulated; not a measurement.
{"formula": "Y3BiO3", "space_group": "C2/m", "property": "band gap", "method": {"name": "HSE06, without phonons or spin–orbit coupling, but for the values that name the coupling", "program": "dft"}, "notes": ["HSE06's band edges were sought on its k-mesh, at points where the ground state's bands lie at or near their edges, and where its own levels pointed to a narrower gap. So a place that symmetry doesn't fix is usually taken from those bands, and is only rough.", "The change that spin–orbit coupling makes to the gap is from HSE06 made self-consistent with it.", "Coordinates of k are in the reciprocal axes of the conventional cell."], "values": {"band_gap_eV": 0.71, "gap_type": "indirect", "valence_top_at": "zone-boundary point k = (0, 0, 0.5)", "conduction_bottom_at": "near k = (1, 0.33, 0)", "least_direct_gap_eV": 1.23, "least_direct_gap_at": "near k = (0.86, 0, −0.82)", "band_gap_with_spin_orbit_eV": 0.7, "least_direct_gap_with_spin_orbit_eV": 1.14}, "structure": {"cell": {"a": 13.114, "b": 3.897, "c": 11.737, "beta": 118.43}, "sites": [["Y", "4i", 0.1221, 0, 0.4403], ["Y", "4i", 0.1291, 0, 0.9038], ["Y", "4i", 0.3459, 0, 0.795], ["Bi", "4i", 0.3815, 0, 0.3197], ["O", "4i", 0.0623, 0, 0.1911], ["O", "4i", 0.3108, 0, 0.5922], ["O", "4i", 0.3374, 0, 0.9857]], "relaxed_in": "r²SCAN", "starting_structure": "a guess, made by putting other elements into another crystal's structure, and relaxing or resizing it with learned potentials"}, "ground_state": {"method": "r²SCAN", "program": "dft", "energy_above_hull_meV_per_atom": 36, "band_gap_eV": 0.48, "band_gap_with_spin_orbit_eV": 0.47, "magnetic_order": "none"}, "notes_on_the_results": {"on_the_method": {"known_error": "In our tests on 27 semiconductors to which it gave under 1 eV, HSE06 missed the measured gap by 0.2 eV on average."}}, "run_times": {"this_property": ["HSE06 single point with band energies, 3 runs (14 atoms): from 11 s (24 k-points, bands at 2 k-points) to 46 s (81 k-points, bands at 6 k-points) on 16 vCPUs (AMD EPYC), summing to 94 s.", "HSE06+SOC single point with band energies (14 atoms, 24 k-points, bands at 2 k-points): 2.6 min on 16 vCPUs (AMD EPYC).", "Together these used 66 vCPU-minutes."]}}